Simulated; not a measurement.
{"step": "Si–O + a free H atom → Si• + H–O", "site": "one of the stack's own Si–O bonds", "place": "1.5 Å into the amorphous SiO₂ from interface 1, amorphous Hf₀.₅Zr₀.₅O₂ under amorphous SiO₂", "stack": "amorphous Hf₀.₅Zr₀.₅O₂ on amorphous SiO₂", "series": ["the reactions of one bond (at Si136–O207, one of the stack's own Si–O bonds) in a stack of amorphous Hf₀.₅Zr₀.₅O₂ on amorphous SiO₂, by the reagent"], "model": "The clean cell has 225 atoms and is 11.0 × 11.0 Å in the plane. It repeats 12 Å of amorphous Hf₀.₅Zr₀.₅O₂ and 12 Å of amorphous SiO₂, with no vacuum. The periodic stack has 12 Å of amorphous Hf₀.₅Zr₀.₅O₂ and 12 Å of amorphous SiO₂, with two abrupt interfaces and no hydrogen. Both glasses were melted and quenched together, with walls to keep their cations from mixing, on the learned potential NEP89, and then annealed on the learned potential PET-MAD, while a restraint kept the layers from polarising along the normal. This one was chosen from 12 that r²SCAN relaxed, by their energies, gaps, built-in fields and odd coordinations. It was made with Hf, of which Zr then replaced half. r²SCAN aged it by keeping whichever of 483 local disturbances lowered it, and relaxed its atoms and its period at a fixed area. It is one model of many possible local structures.", "method": "Plane-wave PAW DFT, with waves that fade out about a cutoff of 510 eV and end at 561, the one k-point (¼, ¼, ¼) and 0.01 eV of Gaussian smearing. A model of springs sketched routes for this step, with its possible partners and the sides from which they meet. PET-MAD and another learned potential followed those, and proposed 3 routes. The meta-GGA r²SCAN took a single point at each one's top, and relaxed the ends of each, with all atoms free in a fixed lattice.", "no_result": "No barrier could be calculated, as no route that was tried had both two stable ends and a converged band.", "each_route_in_r²SCAN": ["Its start had the H atom bonded to the stack, and not free.", "Its start had the H atom bonded to the stack, and not free.", "Its start had the H atom bonded to the stack, and not free."], "what_one_route's_ends_relaxed_to_in_r²SCAN": {"start": [{"atom": "H226", "bonds_angstrom": {"Zr19": 2.245}}, {"atom": "Si136", "bonds_angstrom": {"O48": 1.61, "O173": 1.614, "O88": 1.657, "O207": 1.663}, "bond_angles_degrees": [102.7, 104.4, 104.7, 110.1, 111.0, 123.6]}, {"atom": "O207", "bonds_angstrom": {"Si136": 1.663, "Hf36": 2.182, "Hf40": 2.356}, "bond_angles_degrees": [97.9, 113.2, 148.9]}], "end": [{"atom": "H226", "bonds_angstrom": {"O207": 0.961}}, {"atom": "Si136", "bonds_angstrom": {"O173": 1.559, "O48": 1.592, "O88": 1.631, "O94": 1.758}, "bond_angles_degrees": [86.8, 108.7, 109.6, 112.9, 116.5, 118.6]}, {"atom": "O207", "bonds_angstrom": {"H226": 0.961, "Hf40": 2.077, "Hf36": 2.145}, "bond_angles_degrees": [109.2, 117.6, 130.9]}]}, "run_times": ["r²SCAN relaxation (225 atoms): 88 s on 16 vCPUs (AMD EPYC).", "r²SCAN single point with a search for lower states in the DFT code (225 atoms): 170 s on 16 vCPUs (AMD EPYC).", "sketches of the reaction's routes from a model of springs: 5 s on 2 vCPUs (AMD EPYC).", "searches for saddles and their ends with a learned potential, and not DFT (226 atoms): 34 s on one shared H100.", "r²SCAN single point, 3 runs (226 atoms): 82 to 323 s each on 16 vCPUs (AMD EPYC, AMD EPYC 9755).", "r²SCAN relaxation of a reaction's end in the DFT code, 5 runs (226 atoms): 175 to 721 s each on 16 vCPUs (AMD EPYC, Intel Xeon).", "search of the reaction's routes with the learned potential PET-MAD (226 atoms): 797 s on 16 vCPUs (AMD EPYC).", "r²SCAN relaxation of a reaction's end in the DFT code (226 atoms): 27 s on one H100."]}